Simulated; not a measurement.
{"formula": "FeNiPt4", "space_group": "Cmmm", "property": "plasma frequency and Fermi velocity", "method": {"name": "r²SCAN", "program": "The DFT code and BoltzTraP2 26.3.1", "known_error": "In our tests on 28 metals, its plasma frequencies missed the measured ones by 13% in the median and were mostly too high, most of all in the magnets Fe and FeSn, at 1.7 and 2.6 times the measured."}, "notes": ["BoltzTraP2 interpolated the bands from 2621 irreducible k-points. The sums over the Fermi surface are at 300 K, without spin–orbit coupling. The plasma frequency is Drude's, unscreened. All electrons are taken to have one mean free path λ, which isn't calculated. Correlations that make electrons heavier are left out.", "These are the figures of the magnetic order that is given, and can change much with that order.", "The remaining notes are on the crystal's structure and ground state.", "r²SCAN can give a metal moments that are too large, or that the real one lacks, and can choose the wrong order."], "structure": {"cell": {"a": 3.874, "b": 11.269, "c": 3.879}, "sites": [["Fe", "2a", 0, 0, 0], ["Ni", "2c", 0.5, 0, 0.5], ["Pt", "4i", 0, 0.3448, 0], ["Pt", "4j", 0, 0.1581, 0.5]], "relaxed_in": "r²SCAN", "starting_structure": "a guess, made by putting other elements into another crystal's structure, and relaxing or resizing it with learned potentials"}, "values": {"plasma_frequency_eV": 6.3, "rms_fermi_velocity_1e5_m_per_s": 6.44, "resistivity_times_mean_free_path_1e-16_ohm_m2": 9.38, "lowest_plasma_frequency_eV": 5.62, "highest_plasma_frequency_eV": 6.66, "resistivity_times_mean_free_path_along_best_axis_1e-16_ohm_m2": 8.1, "resistivity_times_mean_free_path_along_worst_axis_1e-16_ohm_m2": 12.2, "spin_polarisation_of_current_percent": 43}, "ground_state": {"method": "r²SCAN", "program": "dft", "energy_above_hull_meV_per_atom": 0, "magnetic_order": "ferromagnetic"}, "notes_on_the_results": {"notes": ["The plasma frequency is 6.66 eV along c, 6.56 along a and 5.62 along b, with a root mean square of 6.30.", "The resistivity times λ is 8.10 × 10⁻¹⁶ Ω m² along c, 8.74 along a and 12.2 along b, with a harmonic mean of 9.38.", "The mean plasma frequency is 5.33 eV for the majority spin and 3.36 eV for the minority spin, which add in squares. In these sums the two spins have 0.17 and 0.35 states per eV and atom, with root-mean-square velocities of 9.50 and 4.18 × 10⁵ m/s. With one relaxation time, the current's spin polarisation is 43%, in favour of the majority spin."]}, "run_times": {"this_property": ["r²SCAN single point with band energies, 12 runs (6 atoms, 1,280 k-points, spin-polarised): from 17 s (bands at 156 k-points) to 25 s (bands at 320 k-points) on 16 vCPUs (AMD EPYC), summing to 4.1 min.", "BoltzTraP2, band interpolation and Boltzmann transport, 4 runs (6 atoms): from 26 s (12 bands, 1,017 irreducible k-points) to 62 s (12 bands, 2,621 irreducible k-points) on 4 vCPUs (AMD EPYC), summing to 2.4 min.", "Together these used 75 vCPU-minutes."]}}